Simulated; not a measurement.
{"series": "Pairs of an interstitial H with a defect on a site of Be in wurtzite BeO, at the charge 0", "what_changes": "the partner", "about": "These values are gathered from the members' own records, and the series may have further members that aren't given here. A pair of members is compared in the methods that have both. The methods disagree on it if two put it in opposite orders, each by more than any stated margin, and it's otherwise too close to tell if one is within that margin. Signs are counted likewise. A percentage is null where the mean size is within the margin. Agreement between methods doesn't show that they're right.", "quantities": [{"quantity": "the relaxation volume, in Å³", "methods_and_checks": ["Plane-wave PAW DFT, from supercells' stresses, with each method on its own lattice. Against measurements, and as a share of their mean size, HSE06 missed the volumes of 12 dopants in Si, Ge, GaAs and diamond by 20% on average, the pressure shifts of 16 levels in Si, Ge, GaAs and InP by 19%, and the traceless dipoles of 6 defects in Si and diamond by 26%, with every clear sign right. Most of those levels' shifts are largely the band's own. No other host was checked, and so no oxide or nitride."], "members": [{"member": "B on a site of Be", "HSE06": 4.2, "DD-r²SCAN": 4.1, "r²SCAN": 4.3}, {"member": "Li on a site of Be", "HSE06": 6.9, "DD-r²SCAN": 6.7, "r²SCAN": 6.9, "HSEsol": 6.5}, {"member": "a vacancy of Be", "HSE06": 2.6, "DD-r²SCAN": 2.6, "r²SCAN": 2.2}], "agreement": {"margin": 0.7, "all methods": {"on_each_member's_sign": {"agree": 3, "disagree": 0}, "on_each_pair's_order": {"agree": 3, "disagree": 0}}, "DD-r²SCAN against HSE06": {"on_each_member's_sign": {"agree": 3, "disagree": 0}, "on_each_pair's_order": {"agree": 3, "disagree": 0}, "mean_difference": -0.1, "mean_absolute_difference_as_percent_of_the_mean_size": 2.2, "mean_absolute_difference_in_changes_between_members_as_percent_of_their_mean_size": 4.7}, "r²SCAN against HSE06": {"on_each_member's_sign": {"agree": 3, "disagree": 0}, "on_each_pair's_order": {"agree": 3, "disagree": 0}, "mean_difference": -0.1, "mean_absolute_difference_as_percent_of_the_mean_size": 3.6, "mean_absolute_difference_in_changes_between_members_as_percent_of_their_mean_size": 11.6}}}]}